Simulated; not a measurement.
{"series": "Wet etching by HF with H₃O⁺, with 3 further water molecules: Ge–H, with H or GeH₃ on the centre", "what_changes": "the number of GeH₃ groups on the centre", "about": "These values are gathered from the members' own records, and the series may have further members that aren't given here. A pair of members is compared in the methods that have both. The methods disagree on it if two put it in opposite orders, each by more than any stated margin, and it's otherwise too close to tell if one is within that margin. Signs are counted likewise. A percentage is null where the mean size is within the margin. Agreement between methods doesn't show that they're right.", "quantities": [{"quantity": "the free-energy barrier at 25 °C, in kJ/mol, as the largest rise from the separate reactants, their complex or an intermediate", "methods_and_checks": ["Each cluster is a free molecule, whose name gives the bond that breaks after a dash, or as atoms 1 and 2 of its SMILES, and one step's rate isn't a film's etch rate. The functionals' values are def2-TZVPD single points by PySCF 2.15.1, in SMD water unless another continuum is named, on B3LYP-D4's structures, which a learned potential proposed, and with B3LYP-D4's vibrations. Any CCSD(T) is Psi4 1.11's DLPNO, with MP2's correction to the basis limit and ωB97M-V's solvation. The separate reactants are the cluster alone, and the etchant with its waters, each at 1 mol/L but for water, which is pure. Every method's barrier is along the path whose top is the lowest found by ωB97M-V, though it may start from a minimum beside that path, and every method's highest free energy is on that same path, which needn't be the lowest by the other methods. These calculations missed their check against measurements. ωB97M-V's barriers are 13 kJ/mol (17%) off on average for molecules in water, and order 49 of 53 clearly different pairs rightly, but its differences are about as far off as the measured ones are large. Against films' etch rates it's 27 kJ/mol (30%) off for Si, Ge and their compounds, and 44 (54%) too low for metals' oxides. It orders only 24 of 35 clear pairs of films rightly, and wrongly makes nitride faster than silica in dilute HF, and Ge slower than Si in H₂O₂.", "The etchant's parts start together, and the cost of bringing them together from a dilute bath is left out."], "members": [{"member": "GeH₃–H", "note": "Direct. Its zero leaves out the coming together of HF and H₃O⁺ from a dilute bath, whose free energy is +21 kJ/mol by ωB97M-V at 1 mol/L, from three waters round each.", "ωB97M-V": 133.8, "PBE0-D3(BJ)": 128.1, "r²SCAN-D4": 119.9, "LC-ωPBE-D3(BJ)": 137.6, "CCSD(T)": 147.5, "ωB97M-V in C-PCM": 141.4}, {"member": "GeH₂(GeH₃)–H", "note": "Direct. Its zero leaves out the coming together of HF and H₃O⁺ from a dilute bath, whose free energy is +21 kJ/mol by ωB97M-V at 1 mol/L, from three waters round each.", "ωB97M-V": 134.5, "PBE0-D3(BJ)": 130.0, "r²SCAN-D4": 121.7, "LC-ωPBE-D3(BJ)": 137.9, "ωB97M-V in C-PCM": 146.6}, {"member": "GeH(GeH₃)₂–H", "note": "Direct. Its zero leaves out the coming together of HF and H₃O⁺ from a dilute bath, whose free energy is +21 kJ/mol by ωB97M-V at 1 mol/L, from three waters round each.", "ωB97M-V": 131.8, "PBE0-D3(BJ)": 130.1, "r²SCAN-D4": 121.1, "LC-ωPBE-D3(BJ)": 135.3, "ωB97M-V in C-PCM": 148.6}, {"member": "Ge(GeH₃)₃–H", "note": "Direct. Its zero leaves out the coming together of HF and H₃O⁺ from a dilute bath, whose free energy is +21 kJ/mol by ωB97M-V at 1 mol/L, from three waters round each.", "ωB97M-V": 130.0, "PBE0-D3(BJ)": 131.7, "r²SCAN-D4": 124.2, "LC-ωPBE-D3(BJ)": 136.2, "ωB97M-V in C-PCM": 143.6}], "agreement": {"margin": 4.0, "all methods": {"on_each_member's_sign": {"agree": 4, "disagree": 0}, "on_each_pair's_order": {"agree": 0, "disagree": 0, "too_close_to_tell": 6}}, "PBE0-D3(BJ) against ωB97M-V": {"on_each_member's_sign": {"agree": 4, "disagree": 0}, "on_each_pair's_order": {"agree": 0, "disagree": 0, "too_close_to_tell": 6}, "mean_difference": -2.55, "mean_absolute_difference_as_percent_of_the_mean_size": 2.6, "mean_absolute_difference_in_changes_between_members_as_percent_of_their_mean_size": null}, "r²SCAN-D4 against ωB97M-V": {"on_each_member's_sign": {"agree": 4, "disagree": 0}, "on_each_pair's_order": {"agree": 0, "disagree": 0, "too_close_to_tell": 6}, "mean_difference": -10.8, "mean_absolute_difference_as_percent_of_the_mean_size": 8.1, "mean_absolute_difference_in_changes_between_members_as_percent_of_their_mean_size": null}, "LC-ωPBE-D3(BJ) against ωB97M-V": {"on_each_member's_sign": {"agree": 4, "disagree": 0}, "on_each_pair's_order": {"agree": 0, "disagree": 0, "too_close_to_tell": 6}, "mean_difference": 4.22, "mean_absolute_difference_as_percent_of_the_mean_size": 3.2, "mean_absolute_difference_in_changes_between_members_as_percent_of_their_mean_size": null}, "ωB97M-V in C-PCM against ωB97M-V": {"on_each_member's_sign": {"agree": 4, "disagree": 0}, "on_each_pair's_order": {"agree": 0, "disagree": 0, "too_close_to_tell": 6}, "mean_difference": 12.5, "mean_absolute_difference_as_percent_of_the_mean_size": 9.5, "mean_absolute_difference_in_changes_between_members_as_percent_of_their_mean_size": null}}}, {"quantity": "the path's highest free energy above the separate reactants at 25 °C, in kJ/mol", "methods_and_checks": ["Each cluster is a free molecule, whose name gives the bond that breaks after a dash, or as atoms 1 and 2 of its SMILES, and one step's rate isn't a film's etch rate. The functionals' values are def2-TZVPD single points by PySCF 2.15.1, in SMD water unless another continuum is named, on B3LYP-D4's structures, which a learned potential proposed, and with B3LYP-D4's vibrations. Any CCSD(T) is Psi4 1.11's DLPNO, with MP2's correction to the basis limit and ωB97M-V's solvation. The separate reactants are the cluster alone, and the etchant with its waters, each at 1 mol/L but for water, which is pure. Every method's barrier is along the path whose top is the lowest found by ωB97M-V, though it may start from a minimum beside that path, and every method's highest free energy is on that same path, which needn't be the lowest by the other methods. These calculations missed their check against measurements. ωB97M-V's barriers are 13 kJ/mol (17%) off on average for molecules in water, and order 49 of 53 clearly different pairs rightly, but its differences are about as far off as the measured ones are large. Against films' etch rates it's 27 kJ/mol (30%) off for Si, Ge and their compounds, and 44 (54%) too low for metals' oxides. It orders only 24 of 35 clear pairs of films rightly, and wrongly makes nitride faster than silica in dilute HF, and Ge slower than Si in H₂O₂.", "The etchant's parts start together, and the cost of bringing them together from a dilute bath is left out."], "members": [{"member": "GeH₃–H", "ωB97M-V": 133.8, "PBE0-D3(BJ)": 128.1, "r²SCAN-D4": 119.9, "LC-ωPBE-D3(BJ)": 137.6, "CCSD(T)": 147.5, "ωB97M-V in C-PCM": 141.4}, {"member": "GeH₂(GeH₃)–H", "ωB97M-V": 134.5, "PBE0-D3(BJ)": 130.0, "r²SCAN-D4": 121.7, "LC-ωPBE-D3(BJ)": 137.9, "ωB97M-V in C-PCM": 146.6}, {"member": "GeH(GeH₃)₂–H", "ωB97M-V": 131.8, "PBE0-D3(BJ)": 130.1, "r²SCAN-D4": 121.1, "LC-ωPBE-D3(BJ)": 135.3, "ωB97M-V in C-PCM": 148.6}, {"member": "Ge(GeH₃)₃–H", "ωB97M-V": 130.0, "PBE0-D3(BJ)": 131.7, "r²SCAN-D4": 124.2, "LC-ωPBE-D3(BJ)": 136.2, "ωB97M-V in C-PCM": 143.6}], "agreement": {"margin": 4.0, "all methods": {"on_each_member's_sign": {"agree": 4, "disagree": 0}, "on_each_pair's_order": {"agree": 0, "disagree": 0, "too_close_to_tell": 6}}, "PBE0-D3(BJ) against ωB97M-V": {"on_each_member's_sign": {"agree": 4, "disagree": 0}, "on_each_pair's_order": {"agree": 0, "disagree": 0, "too_close_to_tell": 6}, "mean_difference": -2.55, "mean_absolute_difference_as_percent_of_the_mean_size": 2.6, "mean_absolute_difference_in_changes_between_members_as_percent_of_their_mean_size": null}, "r²SCAN-D4 against ωB97M-V": {"on_each_member's_sign": {"agree": 4, "disagree": 0}, "on_each_pair's_order": {"agree": 0, "disagree": 0, "too_close_to_tell": 6}, "mean_difference": -10.8, "mean_absolute_difference_as_percent_of_the_mean_size": 8.1, "mean_absolute_difference_in_changes_between_members_as_percent_of_their_mean_size": null}, "LC-ωPBE-D3(BJ) against ωB97M-V": {"on_each_member's_sign": {"agree": 4, "disagree": 0}, "on_each_pair's_order": {"agree": 0, "disagree": 0, "too_close_to_tell": 6}, "mean_difference": 4.22, "mean_absolute_difference_as_percent_of_the_mean_size": 3.2, "mean_absolute_difference_in_changes_between_members_as_percent_of_their_mean_size": null}, "ωB97M-V in C-PCM against ωB97M-V": {"on_each_member's_sign": {"agree": 4, "disagree": 0}, "on_each_pair's_order": {"agree": 0, "disagree": 0, "too_close_to_tell": 6}, "mean_difference": 12.5, "mean_absolute_difference_as_percent_of_the_mean_size": 9.5, "mean_absolute_difference_in_changes_between_members_as_percent_of_their_mean_size": null}}}]}